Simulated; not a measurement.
{"material": "amorphous Ga₁₅As₅Te₆₉.₆Se₁₀.₄", "family": "chalcogenide glasses", "design": {"Ge": 0, "As": 5, "Sb": 0, "Si": 0, "Ga": 15, "chalcogens": {"Te": 87, "Se": 13}}, "nominal_atomic_percent": {"Ga": 15, "As": 5, "Te": 69.6, "Se": 10.4}, "method": "One small cell of this glass, which a learned potential quenched from the melt. r²SCAN-D3 in the DFT code relaxed the atoms without spin, in a cell whose volume the potential had set, and HSE06 was run on the result. A gap lies between a cell's highest filled and lowest empty levels at Γ. The gap without tail states leaves about four orbitals per hundred atoms out of each band. The formation energy is from the elements' crystals, with no correction. The quench is many orders of magnitude faster than any real melt's, and the glass has no hydrogen or pores, so a deposited film may be denser or lighter. This composition may crystallise or unmix when it is really melted. In tests r²SCAN-D3 lowered the potential's resting cells by 20 to 75 meV/atom, so the potential's structures are approximate.", "check_against_measurements": "None of these values has been checked against measurements.", "atoms_in_the_cell": {"As": 4, "Ga": 12, "Se": 8, "Te": 55}, "shows_crystalline_order": false, "formation_energy_ev_per_atom": -0.077, "r2scan_gap_ev": 0.387, "r2scan_gap_without_tail_states_ev": 0.971, "hse06_gap_ev": 0.551, "hse06_gap_without_tail_states_ev": 1.279, "relaxation": {"converged": true, "steps": 26, "energy_change_ev": -3.817, "largest_force_left_ev_per_angstrom": 0.05}, "structure_from_the_learned_potential": {"cubic_cell_side_angstrom": 13.934, "positions_angstrom": {"As": [[6.211, 0.814, 7.789], [6.66, 13.251, 5.788], [3.957, 7.742, 8.83], [7.6, 10.738, 11.43]], "Ga": [[1.923, 7.442, 0.805], [13.446, 12.926, 0.584], [9.967, 7.62, 2.47], [0.477, 0.088, 11.0], [1.466, 2.262, 13.158], [10.216, 3.94, 3.638], [1.28, 10.666, 12.618], [11.373, 11.256, 2.367], [12.046, 5.632, 8.727], [10.71, 6.674, 6.098], [4.34, 7.394, 3.644], [5.818, 10.86, 8.365]], "Se": [[11.648, 11.441, 0.02], [1.738, 12.183, 0.447], [0.172, 11.685, 10.744], [7.599, 11.309, 6.786], [9.202, 6.091, 4.262], [9.813, 6.311, 8.256], [0.992, 4.48, 12.348], [2.656, 0.898, 11.597]], "Te": [[11.323, 2.84, 5.734], [11.223, 8.995, 11.181], [3.229, 2.526, 8.672], [13.665, 7.609, 9.434], [10.136, 9.896, 8.816], [13.558, 1.534, 8.889], [5.246, 12.555, 2.48], [2.713, 3.554, 6.138], [7.907, 9.275, 2.114], [1.667, 13.766, 6.97], [1.929, 10.425, 3.867], [8.79, 1.911, 10.891], [0.062, 2.274, 3.158], [5.23, 4.195, 9.634], [7.399, 4.637, 12.95], [5.428, 11.164, 12.92], [11.79, 12.78, 6.161], [3.072, 5.837, 12.972], [3.66, 9.243, 1.831], [6.71, 3.795, 5.353], [12.939, 5.103, 6.145], [10.404, 6.231, 0.303], [13.847, 8.654, 13.652], [8.751, 1.49, 8.135], [12.943, 1.138, 13.049], [10.97, 12.556, 8.936], [6.074, 6.799, 0.217], [2.03, 7.073, 4.882], [4.613, 2.085, 4.746], [3.535, 9.588, 11.694], [0.98, 5.837, 2.689], [0.265, 11.421, 6.786], [5.292, 2.975, 12.228], [9.838, 13.374, 11.58], [12.926, 13.273, 3.15], [11.466, 9.147, 5.801], [1.864, 6.117, 8.511], [5.333, 5.305, 2.439], [11.856, 4.209, 1.597], [8.962, 8.952, 12.87], [7.741, 13.503, 13.893], [12.209, 3.534, 10.298], [8.952, 11.602, 3.241], [2.386, 2.076, 1.662], [5.633, 13.094, 9.735], [9.685, 1.368, 0.829], [12.289, 8.821, 3.119], [3.5, 9.947, 7.51], [6.19, 8.306, 5.227], [9.075, 0.36, 5.144], [6.827, 8.845, 9.777], [3.098, 12.95, 4.259], [5.322, 0.92, 0.912], [5.583, 6.35, 7.103], [8.111, 2.472, 2.951]]}}, "structure_relaxed_by_dft": {"cubic_cell_side_angstrom": 13.934, "positions_angstrom": {"As": [[6.178, 1.085, 8.169], [6.248, 13.68, 6.004], [3.774, 8.038, 9.5], [7.546, 10.772, 11.479]], "Ga": [[1.502, 7.258, 0.916], [13.635, 12.93, 0.422], [10.004, 7.631, 2.317], [0.76, 0.015, 11.025], [1.306, 2.549, 13.057], [10.406, 3.898, 3.448], [1.395, 10.494, 12.635], [11.137, 11.533, 2.162], [11.868, 5.28, 8.563], [10.704, 6.667, 5.993], [4.462, 7.09, 3.465], [5.754, 11.016, 8.418]], "Se": [[11.74, 11.455, 13.729], [1.956, 12.211, 0.291], [0.704, 11.599, 10.63], [7.236, 11.59, 6.605], [9.346, 6.043, 4.038], [9.654, 6.03, 8.053], [0.586, 4.658, 12.215], [2.785, 1.168, 11.71]], "Te": [[11.477, 2.741, 5.538], [11.125, 9.152, 10.854], [2.877, 2.652, 9.124], [13.165, 7.617, 9.045], [9.854, 10.339, 8.742], [13.895, 1.273, 8.723], [5.197, 12.028, 3.109], [2.729, 3.807, 6.47], [7.833, 9.132, 1.797], [2.378, 13.474, 6.157], [2.027, 9.78, 4.191], [8.973, 1.888, 11.048], [0.11, 2.373, 3.078], [4.89, 4.413, 10.208], [8.107, 4.632, 13.259], [5.379, 11.152, 12.902], [12.061, 12.768, 6.103], [2.703, 5.837, 13.005], [3.405, 8.928, 1.81], [6.981, 4.292, 6.48], [12.895, 5.037, 6.125], [10.542, 6.251, 0.126], [13.64, 8.679, 13.597], [8.789, 1.538, 8.299], [13.048, 1.094, 12.908], [11.42, 12.644, 8.781], [6.181, 6.401, 0.059], [2.243, 6.964, 4.999], [4.919, 3.013, 5.034], [3.672, 8.963, 12.208], [0.451, 5.988, 3.011], [0.565, 11.451, 6.706], [6.179, 2.605, 11.803], [10.089, 13.242, 12.246], [13.035, 13.323, 2.991], [11.456, 9.165, 5.795], [1.695, 6.406, 9.107], [5.222, 4.901, 2.275], [12.048, 4.177, 1.394], [8.981, 9.014, 12.905], [7.168, 13.804, 13.748], [12.178, 3.098, 9.997], [8.619, 11.586, 2.937], [2.304, 2.397, 1.523], [5.541, 13.171, 9.867], [9.638, 1.02, 0.637], [12.158, 9.087, 3.01], [3.44, 9.874, 7.732], [6.292, 8.329, 4.814], [8.677, 0.474, 4.955], [6.781, 8.959, 9.75], [2.484, 12.768, 3.429], [5.336, 0.497, 1.715], [5.765, 6.673, 7.003], [8.229, 2.424, 2.968]]}}, "run_times": ["a learned potential's quench at 0.5 K/ps in LAMMPS, 4 melts to a run, 4 runs (399 to 401 atoms): 3,915 to 6,081 s each on 4 vCPUs (AMD EPYC, Intel Xeon).", "a learned potential's quench of 6 small cells in LAMMPS (79 atoms): 192 s on 4 vCPUs (AMD EPYC).", "r²SCAN-D3 relaxation, 6 runs (79 to 82 atoms): 337 to 1,228 s each on 16 vCPUs (AMD EPYC, Intel Xeon).", "r²SCAN-D3 single point, 6 runs (79 to 82 atoms): 12 to 33 s each on 16 vCPUs (AMD EPYC, Intel Xeon).", "HSE06 single point, 6 runs (79 to 82 atoms): 33 to 67 s each on 16 vCPUs (AMD EPYC, Intel Xeon)."]}